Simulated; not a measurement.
{"title": "A molecule breaks one of a surface atom's bonds (the etchant: F₂; the proton's relay: none; the surface: Si(111), with one Br on each top Si atom; the site: 1; the bond: to *Si (a back bond); the atom's end groups: Br₂; the atom's bonds to the solid: 2; the earlier steps: 1 × Br₂)", "sort": "a molecule breaks one of a surface atom's bonds", "series": [{"series": "A molecule breaks one of a surface atom's bonds (the proton's relay: none; the surface: Si(111), with one Br on each top Si atom; the site: 1; the bond: to *Si (a back bond); the atom's end groups: Br₂; the atom's bonds to the solid: 2; the earlier steps: 1 × Br₂)", "what_changes": "the etchant", "here": "F₂"}, {"series": "A molecule breaks one of a surface atom's bonds (the etchant: F₂; the proton's relay: none; the atom's end groups: Br₂; the atom's bonds to the solid: 2; the earlier steps: 1 × Br₂; the kind of bond: one to the solid)", "what_changes": "the surface and its site", "here": "Si(111), with one Br on each top Si atom; site 1; (*Si)₂SiBr₂; bond to *Si (a back bond)"}, {"series": "A molecule breaks one of a surface atom's bonds (the etchant: F₂; the proton's relay: none; the surface: Si(111), with one Br on each top Si atom; the site: 1; the atom's end groups at first: Br; the kind of bond: one to the solid; the earlier steps' gas: Br₂)", "what_changes": "the number of earlier steps on that atom", "here": "1, (*Si)₂SiBr₂, bond to *Si (a back bond)"}], "method": "The structures were to be converged with r²SCAN+rVV10 on a slab, in VASP 6.6.1, after any search for them with a learned potential.", "no_result": "The step wasn't searched, since the product of the earlier step (*Si)₃SiBr + Br₂(g) → (*Si)₂SiBr₂ + *SiBr rearranged as it relaxed. ", "run_times": ["r²SCAN+rVV10 relaxation in VASP, with the learned potential PET-MAD choosing the steps (72 atoms): 594 s on 16 vCPUs (AMD EPYC).", "r²SCAN+rVV10 single point in VASP, after a rough start in RPBE, 5 runs (72 to 74 atoms): 288 to 1,949 s each on 32 vCPUs (AMD EPYC, Intel Xeon).", "search for the lowest product with the learned potential PET-MAD and D3(BJ), 2 runs (74 atoms): 148 to 214 s each on 16 vCPUs (AMD EPYC).", "r²SCAN+rVV10 relaxation in VASP, with the learned potential PET-MAD choosing the steps, 4 runs (72 to 74 atoms): 372 to 972 s each on 32 vCPUs (AMD EPYC).", "r²SCAN+rVV10 relaxation of a molecule in VASP, with the learned potential PET-MAD choosing the steps (2 atoms): 223 s on 8 vCPUs (AMD EPYC).", "r²SCAN+rVV10 single point of a molecule in VASP, after a rough start in RPBE (2 atoms): 199 s on 8 vCPUs (AMD EPYC)."]}